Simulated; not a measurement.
{"series": "Interstitials at the I2 stacking fault on (0 0 0 1) in wurtzite GaN", "what_changes": "the guest", "about": "These values are gathered from the members' own records, and the series may have further members that aren't given here. A pair of members is compared in the methods that have both. The methods disagree on it if two put it in opposite orders, each by more than any stated margin, and it's otherwise too close to tell if one is within that margin. Signs are counted likewise. A percentage is null where the mean size is within the margin. Agreement between methods doesn't show that they're right.", "quantities": [{"quantity": "the segregation energy on the lowest site found in the fault's own layers, in eV", "methods_and_checks": ["Each energy is against a site far from the fault, and is negative where the fault binds the guest. The fault is polar: in r²SCAN an electron's potential energy steps by −0.191 eV across it, as the height rises towards the cation face. So a positive guest lies 0.191 eV higher anywhere above the fault, until free carriers screen the step. Its energies are shifted to count from the crystal on the other side, with the repeated cell's own field taken out. Every method takes r²SCAN's step, so they agree more than they otherwise would. r²SCAN relaxed a member in our DFT code, with plane waves and PAW, and any other functional is a single point on that structure, scaled to its own volume but for HSE06 and TASK. No segregation energy has been checked against a measurement."], "members": [{"member": "interstitial H, at a charge of +1", "r2SCAN": 0.007, "HSE06": -0.005, "PBEsol": 0.015, "r2SCAN in VASP": 0.008}, {"member": "interstitial Li, at a charge of +1", "r2SCAN": -0.251, "HSE06": -0.278, "PBEsol": -0.21}, {"member": "interstitial Na, at a charge of +1", "r2SCAN": 0.958, "HSE06": 0.94, "PBEsol": 0.902}, {"member": "interstitial Cu, at a charge of +1", "r2SCAN": -0.08, "HSE06": -0.098, "PBEsol": -0.072}], "agreement": {"margin": 0.01, "all methods": {"on_each_member's_sign": {"agree": 3, "disagree": 0, "too_close_to_tell": 1}, "on_each_pair's_order": {"agree": 6, "disagree": 0}}, "HSE06 against r2SCAN": {"on_each_member's_sign": {"agree": 3, "disagree": 0, "too_close_to_tell": 1}, "on_each_pair's_order": {"agree": 6, "disagree": 0}, "mean_difference": -0.0188, "mean_absolute_difference_as_percent_of_the_mean_size": 5.8, "mean_absolute_difference_in_changes_between_members_as_percent_of_their_mean_size": 1.2}, "PBEsol against r2SCAN": {"on_each_member's_sign": {"agree": 3, "disagree": 0, "too_close_to_tell": 1}, "on_each_pair's_order": {"agree": 6, "disagree": 0}, "mean_difference": 0.00025, "mean_absolute_difference_as_percent_of_the_mean_size": 8.7, "mean_absolute_difference_in_changes_between_members_as_percent_of_their_mean_size": 7.8}}}]}